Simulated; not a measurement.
{"material": "P6₄22 TaSi₂(0001) on P3₁21 AlAsO₄(0001)", "family": "metals on semiconductors and insulators", "design": {"substrate": "AlAsO4", "film": "TaSi2", "fit": 1}, "method": "One abrupt interface between two stoichiometric slabs in vacuum, at 0 K, with the film strained to the substrate. Indices are on the axes of each space group's standard setting. Each crystal was relaxed beforehand in r²SCAN+rVV10 in VASP. The learned potential PET-MAD ranked its faces and endings, and with D3 chose the arrangement, and but for magnetic metals and some other magnets set the film's thinning and inner displacements and each slab's far face, which DFT holds as they are. r²SCAN+rVV10 in our DFT code (PAW, 480 eV, dipole correction) relaxed up to 6 Å on each side of the interface, and the same atoms of each slab alone, for up to three pairs of endings. The values are those of the pair with the highest work of separation less the cost of its two cuts, which is the potential's less what the bare slabs gain in DFT. Band edges are those of the unstrained bulk crystals in HSE06, plus any spin–orbit shift from r²SCAN in VASP, lined up by the atoms' potentials in each slab's middle, and followed to the interface along any field there.", "check_against_measurements": {"summary": "The barriers were compared with published measurements on 249 pairs, whatever face was measured and with a pair's two barriers related by its measured gap, and were 0.45 eV off for electrons and 0.53 for holes (root mean square), with the largest misses on wide gaps. Their differences between two substrates under one metal beat predicting none, though for electrons only narrowly without the gaps of over 5 eV, but those between two metals on one substrate didn't: they were 0.44 eV off against 0.38, though 70% of those measured at 0.2 eV or more had the right sign. The works were compared with those of 62 pairs, mostly from liquid drops on ceramics or glass and then raised by 28% (the median by which the solid metals' calculated surface energies exceed their liquids' measured surface tensions), and were 0.76 J/m² too high on average, most of all on nitrides, SiC and diamond, and their differences were worse than predicting none (1.04 against 0.54 J/m²). The dipole is unchecked. Where two metals' barriers were calculated to differ by 0.65 eV or more, the measured difference was typically a third of that, so a ranking of metals is the calculation's, and may not hold in real contacts. The 25 electron barriers that were calculated at 0.6 eV or less, with 1.5 eV or more for holes, were 0.5 eV too low on average. About a fifth of the library was added after this comparison: most of its magnets, ordered alloys and semimetals, every crystal of over 24 atoms, and those with Pr, Nd or a noble gas. Eleven electron barriers with those metals, seven of them Cr's, were then 0.77 eV off, or 0.43 without Cr on BN, which was 2.2 eV too low. Three more were stopped unfinished.", "properties": {"electron barrier": {"bar": "missed, with an error in a change of substrate of 0.63 eV, against a bar of 0.40 and 1.31 for predicting no change", "least_change_taken_as_resolved": "0.65 eV"}, "hole barrier": {"bar": "missed, with an error in a change of substrate of 0.80 eV, against a bar of 0.40 and 1.71 for predicting no change", "least_change_taken_as_resolved": "0.8 eV"}}, "failed": {"a barrier's change between two metals on one substrate": "an error of 0.44 eV, against a bar of 0.40 and 0.38 for predicting no change", "work of separation": "an error in a change of 1.04 J/m², against a bar of 0.45 and 0.54 for predicting no change"}}, "known_limit": "Against measurements of liquid metals on crystals with a gap, this method's works of separation did worse than predicting no change. They are those of ideal, clean faces, and can be many times the measured ones, above all on diamond, SiC and nitrides.", "warnings": ["Nothing tests how far the two crystals would react in time, or whether this interface could be grown. Other faces, endings or oxygen contents can give very different values."], "caution": "Some of these results are doubtful; see the notes after them.", "substrate": {"formula": "AlAsO4", "space_group": "P3_121", "lattice_lengths_A": [4.959, 4.959, 11.207], "face": "(0001)", "cells_in_the_ending": 4, "outer_planes_before_relaxing": "Al₂, O₄ at 0.6 Å, O₄ at 1.4 Å, As₄ at 1.9 Å", "on_the_relaxed_bare_face": "each element's outermost atom lies at a depth of 0.0 Å for O, 0.6 Å for Al and 1.2 Å for As", "hse06_gap_eV": 6.23, "r2scan_rvv10_gap_without_spin_orbit_coupling_eV": 4.91, "spin_orbit_coupling_included": true, "bare_ionisation_energy_eV": 9.86, "bare_electron_affinity_eV": 3.63}, "film": {"formula": "TaSi2", "space_group": "P6_422", "lattice_lengths_A": [4.767, 4.767, 6.553], "face": "(0001)", "cells_in_the_ending": 1, "outer_planes_before_relaxing": "TaSi₂, TaSi₂ at 2.2 Å", "on_the_relaxed_bare_face": "each element's outermost atom lies at a depth of 0.0 Å for Si and 0.2 Å for Ta", "note": "The lattice lengths are the unstrained crystal's, and the bare levels the strained film's.", "bare_work_function_eV": 4.43}, "fit": "4 cells of TaSi₂(0001) on 4 of AlAsO₄(0001), with [11-20] along [11-20], in 85.2 Å² and 192 atoms; the film is strained by +4.0% and +4.0% in the plane and −1.4% along its normal", "values": {"electron_barrier_eV": 0.53, "hole_barrier_eV": 5.7, "work_of_separation_J_per_m2": 1.43, "shortest_distance_across_A": 1.8, "interface_dipole_eV": 0.27}, "standard_errors": {}, "definitions": {"electron_barrier_eV": "The substrate's conduction edge less the Fermi level.", "hole_barrier_eV": "The Fermi level less the substrate's valence edge.", "work_of_separation_J_per_m2": "The energy to part the interface into two relaxed slabs, with the film still strained.", "shortest_distance_across_A": "The shortest distance between an atom of the substrate and one of the film.", "interface_dipole_eV": "How far joining raises the film's levels against the substrate's, from where a common vacuum level puts them."}, "search": ["the learned potential PET-MAD, with D3's dispersion, relaxed 48 placings, and has a work of separation of 1.89 J/m² for this one", "AlAsO₄(0001) is made neutral by a partly filled outer plane, and ends, before relaxing and in 4 cells of its face, in Al₂, O₄ at 0.6 Å, O₄ at 1.4 Å, As₄ at 1.9 Å", "TaSi₂ ends, before relaxing and in one cell of its face, in TaSi₂, TaSi₂ at 2.2 Å", "TaSi₂ is chiral, and the search may have laid it in either hand"], "other_endings": [], "bonding": "shortest distance across 1.80 Å (Si–O, the film's atom first); contacts within 1.17 times their covalent radii and 0.7 Å of both atoms' shortest: Si–O 2.3 per nm² at 1.80 Å, Ta–O 4.7 per nm² at 2.12–2.36 Å, Si–Al 4.7 per nm² at 2.45–2.47 Å, Ta–Al 2.3 per nm² at 2.97 Å", "structure": {"cell_A": [[9.917, 0.0, 0.0], [-4.959, 8.588, 0.0], [0.0, 0.0, 44.8]], "symbols": "Al Al O O O O O O O O As As As As O O O O O O O O Al Al Al Al O O O O O O O O As As As As O O O O O O O O Al Al Al Al O O O O O O O O As As As As O O O O O O O O Al Al Al Al O O O O O O O O As As As As O O O O O O O O Al Al Al Al O O O O O O O O As As As As O O O O O O O O Al Al Ta Si Si Ta Si Si Ta Si Si Ta Si Si Ta Si Si Ta Si Si Ta Si Si Ta Si Si Ta Si Si Ta Si Si Ta Si Si Ta Si Si Ta Si Si Ta Si Si Ta Si Si Ta Si Si Ta Si Si Ta Si Si Ta Si Si Ta Si Si Ta Si Si Ta Si Si Ta Si Si Ta Si Si", "substrate_atoms": 120, "positions_from_the_learned_potential_A": [[-2.66, 5.19, 8.01], [4.26, 1.01, 7.7], [3.49, 8.47, 7.22], [5.78, 4.18, 7.67], [-2.06, 8.52, 7.5], [1.29, 5.02, 7.5], [5.68, 0.03, 7.94], [3.87, 2.51, 8.58], [-3.51, 6.68, 8.71], [-1.45, 3.9, 7.62], [7.44, 0.26, 8.4], [4.73, 3.93, 8.99], [-2.83, 8.2, 9.02], [0.02, 4.57, 8.37], [7.31, 1.68, 9.27], [3.72, 5.2, 9.36], [1.16, 0.91, 9.41], [-1.17, 5.63, 9.19], [2.94, 7.86, 9.79], [5.76, 3.74, 10.27], [-1.62, 8.15, 10.16], [0.61, 3.69, 9.73], [3.78, 6.56, 10.56], [6.5, 2.18, 10.7], [-1.05, 6.54, 10.7], [1.28, 2.34, 10.57], [7.91, 2.77, 11.45], [5.45, 6.8, 11.22], [2.93, 2.51, 11.23], [0.55, 6.84, 11.24], [2.93, 5.98, 12.0], [5.39, 1.58, 11.96], [-2.03, 6.0, 12.04], [0.44, 1.69, 11.97], [-1.11, 1.93, 12.56], [-3.59, 6.22, 12.56], [3.84, 1.93, 12.56], [1.37, 6.22, 12.56], [8.2, 0.44, 13.05], [5.72, 4.74, 13.05], [3.24, 0.44, 13.05], [0.76, 4.74, 13.05], [1.24, 7.27, 13.87], [3.72, 2.98, 13.87], [-3.72, 7.27, 13.87], [-1.24, 2.98, 13.87], [2.24, 8.59, 14.43], [4.72, 4.29, 14.43], [-2.72, 8.59, 14.43], [-0.24, 4.29, 14.43], [6.2, 1.32, 14.98], [3.72, 5.61, 14.98], [1.24, 1.32, 14.98], [-1.24, 5.61, 14.98], [3.24, 8.15, 15.8], [5.72, 3.85, 15.8], [-1.72, 8.15, 15.8], [0.76, 3.85, 15.8], [3.84, 6.66, 16.29], [6.32, 2.37, 16.29], [-1.11, 6.66, 16.29], [1.37, 2.37, 16.29], [7.92, 2.58, 16.79], [5.44, 6.88, 16.79], [2.96, 2.58, 16.79], [0.48, 6.88, 16.79], [3.0, 6.02, 17.61], [5.48, 1.73, 17.61], [-1.96, 6.02, 17.61], [0.52, 1.73, 17.61], [-1.12, 1.94, 18.16], [-3.6, 6.23, 18.16], [3.84, 1.94, 18.16], [1.36, 6.23, 18.16], [8.16, 0.41, 18.72], [5.68, 4.71, 18.72], [3.2, 0.41, 18.72], [0.72, 4.71, 18.72], [1.24, 7.32, 19.54], [3.72, 3.02, 19.54], [-3.72, 7.32, 19.54], [-1.24, 3.02, 19.54], [2.29, 8.53, 20.03], [4.76, 4.23, 20.03], [-2.72, 8.58, 20.01], [-0.24, 4.29, 20.01], [6.18, 1.09, 20.64], [3.7, 5.38, 20.64], [1.31, 1.26, 20.63], [-1.17, 5.56, 20.63], [3.35, 8.07, 21.25], [5.83, 3.77, 21.25], [-1.75, 8.19, 21.34], [0.72, 3.9, 21.34], [3.96, 6.57, 21.86], [6.44, 2.28, 21.86], [-0.86, 6.79, 21.81], [1.62, 2.49, 21.81], [8.16, 2.04, 22.21], [5.68, 6.34, 22.21], [3.23, 2.8, 22.41], [0.75, 7.09, 22.41], [3.15, 6.41, 23.45], [5.63, 2.11, 23.45], [-1.69, 6.47, 23.43], [0.79, 2.18, 23.42], [-0.95, 2.38, 23.62], [-3.43, 6.67, 23.62], [4.06, 2.56, 23.85], [1.58, 6.85, 23.85], [8.78, 1.22, 24.82], [6.29, 5.51, 24.82], [3.28, 1.28, 24.71], [0.81, 5.57, 24.71], [1.44, 8.21, 24.85], [3.91, 3.92, 24.85], [-3.79, 8.27, 23.88], [-1.31, 3.97, 23.88], [1.43, 1.11, 24.89], [-1.05, 5.4, 24.89], [1.25, 1.15, 37.46], [-1.29, 2.51, 37.57], [-1.18, 8.38, 37.58], [-2.47, 7.6, 35.42], [2.49, 1.94, 35.41], [0.0, 0.37, 35.42], [3.73, 1.15, 33.28], [1.29, 2.62, 33.27], [-3.76, 8.28, 33.27], [1.24, 1.15, 31.13], [-1.31, 2.62, 31.15], [-1.18, 8.29, 31.15], [-2.47, 7.58, 29.03], [2.48, 1.93, 29.0], [-0.0, 0.37, 29.01], [3.69, 1.11, 26.96], [1.32, 2.71, 26.85], [-3.79, 8.24, 26.95], [-1.23, 5.44, 37.46], [-3.77, 6.8, 37.57], [1.3, 4.09, 37.58], [0.01, 3.3, 35.42], [0.01, 6.23, 35.41], [-2.48, 4.67, 35.42], [1.25, 5.44, 33.28], [-1.18, 6.91, 33.27], [-1.28, 3.99, 33.27], [-1.24, 5.44, 31.13], [-3.79, 6.91, 31.15], [1.3, 3.99, 31.15], [0.01, 3.28, 29.03], [-0.0, 6.23, 29.0], [-2.48, 4.67, 29.01], [1.21, 5.41, 26.96], [-1.16, 7.0, 26.85], [-1.31, 3.94, 26.95], [3.73, 5.44, 37.46], [1.19, 6.8, 37.57], [6.26, 4.09, 37.58], [4.97, 3.3, 35.42], [4.97, 6.23, 35.41], [2.48, 4.67, 35.42], [6.21, 5.44, 33.28], [3.77, 6.91, 33.27], [3.67, 3.99, 33.27], [3.72, 5.45, 31.14], [1.21, 6.92, 31.12], [6.22, 3.97, 31.12], [4.94, 3.3, 28.89], [4.93, 6.21, 28.99], [2.51, 4.65, 29.02], [6.27, 5.5, 26.9], [3.8, 6.68, 26.84], [3.58, 4.09, 26.6], [6.21, 1.15, 37.46], [3.67, 2.51, 37.57], [3.78, 8.38, 37.58], [2.49, 7.6, 35.42], [7.44, 1.94, 35.41], [4.96, 0.37, 35.42], [8.68, 1.15, 33.28], [6.25, 2.62, 33.27], [1.19, 8.28, 33.27], [6.2, 1.16, 31.14], [3.69, 2.62, 31.12], [3.74, 8.26, 31.12], [2.46, 7.59, 28.89], [7.41, 1.92, 28.99], [4.99, 0.35, 29.02], [8.74, 1.21, 26.9], [6.28, 2.38, 26.83], [1.1, 8.38, 26.6]], "relaxed_positions_A": [[-2.66, 5.19, 8.01], [4.26, 1.01, 7.7], [3.49, 8.47, 7.22], [5.78, 4.18, 7.67], [-2.06, 8.52, 7.5], [1.29, 5.02, 7.5], [5.68, 0.03, 7.94], [3.87, 2.51, 8.58], [-3.51, 6.68, 8.71], [-1.45, 3.9, 7.62], [7.44, 0.26, 8.4], [4.73, 3.93, 8.99], [-2.83, 8.2, 9.02], [0.02, 4.57, 8.37], [7.31, 1.68, 9.27], [3.72, 5.2, 9.36], [1.16, 0.91, 9.41], [-1.17, 5.63, 9.19], [2.94, 7.86, 9.79], [5.76, 3.74, 10.27], [-1.62, 8.15, 10.16], [0.61, 3.69, 9.73], [3.78, 6.56, 10.56], [6.5, 2.18, 10.7], [-1.05, 6.54, 10.7], [1.28, 2.34, 10.57], [7.91, 2.77, 11.45], [5.45, 6.8, 11.22], [2.93, 2.51, 11.23], [0.55, 6.84, 11.24], [2.93, 5.98, 12.0], [5.39, 1.58, 11.96], [-2.03, 6.0, 12.04], [0.44, 1.69, 11.97], [-1.11, 1.93, 12.56], [-3.59, 6.22, 12.56], [3.84, 1.93, 12.56], [1.37, 6.22, 12.56], [8.2, 0.44, 13.05], [5.72, 4.74, 13.05], [3.24, 0.44, 13.05], [0.76, 4.74, 13.05], [1.24, 7.27, 13.87], [3.72, 2.98, 13.87], [-3.72, 7.27, 13.87], [-1.24, 2.98, 13.87], [2.24, 8.59, 14.43], [4.72, 4.29, 14.43], [-2.72, 8.59, 14.43], [-0.24, 4.29, 14.43], [6.2, 1.32, 14.98], [3.72, 5.61, 14.98], [1.24, 1.32, 14.98], [-1.24, 5.61, 14.98], [3.24, 8.15, 15.8], [5.72, 3.85, 15.8], [-1.72, 8.15, 15.8], [0.76, 3.85, 15.8], [3.84, 6.66, 16.29], [6.32, 2.37, 16.29], [-1.11, 6.66, 16.29], [1.37, 2.37, 16.29], [7.92, 2.58, 16.79], [5.44, 6.88, 16.79], [2.96, 2.58, 16.79], [0.48, 6.88, 16.79], [3.0, 6.02, 17.61], [5.48, 1.73, 17.61], [-1.96, 6.02, 17.61], [0.52, 1.73, 17.61], [-1.12, 1.94, 18.16], [-3.6, 6.23, 18.16], [3.84, 1.94, 18.16], [1.36, 6.23, 18.16], [8.16, 0.41, 18.72], [5.68, 4.71, 18.72], [3.2, 0.41, 18.72], [0.72, 4.71, 18.72], [1.24, 7.32, 19.54], [3.72, 3.02, 19.54], [-3.72, 7.32, 19.54], [-1.24, 3.02, 19.54], [2.29, 8.52, 20.05], [4.77, 4.23, 20.05], [-2.71, 8.57, 20.03], [-0.23, 4.28, 20.03], [6.2, 1.11, 20.63], [3.72, 5.4, 20.63], [1.33, 1.26, 20.63], [-1.15, 5.55, 20.63], [3.38, 8.05, 21.22], [5.86, 3.76, 21.22], [-1.71, 8.17, 21.32], [0.77, 3.88, 21.32], [3.97, 6.57, 21.9], [6.45, 2.28, 21.9], [-0.88, 6.76, 21.87], [1.6, 2.46, 21.87], [8.16, 2.04, 22.22], [5.68, 6.34, 22.22], [3.22, 2.8, 22.42], [0.74, 7.09, 22.42], [3.13, 6.42, 23.45], [5.61, 2.13, 23.45], [-1.72, 6.42, 23.43], [0.76, 2.12, 23.43], [-0.97, 2.35, 23.67], [-3.45, 6.64, 23.67], [4.04, 2.52, 23.88], [1.56, 6.81, 23.88], [8.67, 1.15, 24.79], [6.19, 5.44, 24.79], [3.3, 1.19, 24.66], [0.82, 5.49, 24.66], [1.41, 8.16, 24.89], [3.89, 3.86, 24.89], [-3.8, 8.25, 23.88], [-1.32, 3.95, 23.88], [1.46, 1.04, 24.97], [-1.02, 5.33, 24.97], [1.24, 1.12, 37.51], [-1.3, 2.48, 37.63], [-1.19, 8.36, 37.63], [-2.48, 7.57, 35.48], [2.48, 1.91, 35.47], [-0.01, 0.34, 35.47], [3.72, 1.12, 33.34], [1.28, 2.59, 33.33], [-3.77, 8.25, 33.33], [1.22, 1.13, 31.17], [-1.33, 2.59, 31.19], [-1.17, 8.25, 31.19], [-2.47, 7.54, 29.06], [2.47, 1.94, 29.02], [-0.03, 0.34, 29.0], [3.64, 1.07, 26.99], [1.28, 2.69, 26.8], [-3.78, 8.22, 26.96], [-1.24, 5.42, 37.51], [-3.78, 6.78, 37.63], [1.29, 4.06, 37.63], [-0.0, 3.28, 35.48], [-0.0, 6.2, 35.47], [-2.49, 4.64, 35.47], [1.24, 5.42, 33.34], [-1.19, 6.88, 33.33], [-1.29, 3.96, 33.33], [-1.26, 5.42, 31.17], [-3.81, 6.89, 31.19], [1.31, 3.96, 31.19], [0.01, 3.25, 29.06], [-0.01, 6.24, 29.02], [-2.51, 4.63, 29.0], [1.16, 5.37, 26.99], [-1.2, 6.99, 26.8], [-1.3, 3.93, 26.96], [3.72, 5.42, 37.51], [1.18, 6.78, 37.63], [6.25, 4.06, 37.63], [4.96, 3.28, 35.48], [4.96, 6.2, 35.47], [2.47, 4.64, 35.47], [6.2, 5.42, 33.34], [3.76, 6.88, 33.33], [3.66, 3.96, 33.33], [3.71, 5.42, 31.18], [1.19, 6.89, 31.15], [6.23, 3.95, 31.15], [4.94, 3.26, 28.91], [4.95, 6.22, 29.04], [2.47, 4.61, 29.05], [6.25, 5.56, 26.9], [3.74, 6.39, 26.89], [3.48, 3.95, 26.64], [6.2, 1.12, 37.51], [3.66, 2.48, 37.63], [3.77, 8.36, 37.63], [2.48, 7.57, 35.48], [7.43, 1.91, 35.47], [4.95, 0.34, 35.47], [8.67, 1.12, 33.34], [6.24, 2.59, 33.33], [1.18, 8.25, 33.33], [6.19, 1.13, 31.18], [3.67, 2.6, 31.15], [3.75, 8.24, 31.15], [2.46, 7.56, 28.91], [7.43, 1.93, 29.04], [4.95, 0.31, 29.05], [8.73, 1.26, 26.9], [6.22, 2.09, 26.89], [1.0, 8.24, 26.64]], "largest_force_eV_per_A": 0.055}, "notes_on_the_results": {"warnings": ["The slab of AlAsO₄ carries a field, by which its levels are put 0.19 eV lower at the interface than in its middle. The values are less sure for that.", "AlAsO₄'s bare levels, and so the dipole, are those of its partly filled plane, and may be far from a real surface's. So may the line-up, where the crystals hardly bond.", "The joined cell has rearranged, moving an atom of O in AlAsO₄ by 1.6 Å, and another search could end elsewhere.", "Alone, the slab of AlAsO₄ has rearranged, moving an atom of O by 2.0 Å. Its bare levels are that slab's, and the work is measured against it."]}, "run_times": ["structure search with the learned potential PET-MAD and D3 (192 atoms): 528 s on 16 vCPUs (Intel Xeon).", "r²SCAN+rVV10 potentials and edges of a bulk crystal in our DFT code (18 atoms): 13 s on 16 vCPUs (Intel Xeon).", "HSE06 band edges of a bulk crystal in our DFT code (18 atoms): 14 s on 16 vCPUs (AMD EPYC).", "r²SCAN+rVV10 relaxation of a slab in our DFT code, 3 runs (72 to 192 atoms): 79 to 807 s each on 16 vCPUs (Intel Xeon).", "r²SCAN+rVV10 single point of a slab in our DFT code, 3 runs (72 to 192 atoms): 59 to 665 s each on 16 vCPUs (Intel Xeon)."]}